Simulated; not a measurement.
{"subject": "a clean grain boundary", "material": "C (diamond)", "boundary": "Σ5 (001) twist boundary", "method": "Plane-wave PAW DFT in our DFT code, at 0 K, without vibrations or spin–orbit coupling. The cell is a periodic bicrystal of 116 atoms, with two equivalent boundaries about 11 Å apart. r²SCAN relaxed its atoms (to 0.01 eV/Å, from a shaken start in place of the program's test for saddles) and its third vector, with the other two held at r²SCAN's bulk lattice. The boundary's energy is the bicrystal's excess over the perfect crystal, on the same k-points in the plane. The work of separation is the energy to part one boundary into two faces in 2 times its repeat, so it has no plastic work and no larger reconstruction. The faces are as the cut leaves them, and may keep part of the boundary. They may also be rough, or rebuild within that repeat as they relax. r²SCAN relaxed the faces on a coarser mesh, and their energy is on one as fine as the bicrystal's. Wherever its k-points in the plane aren't the bicrystal's, the work counts from a further single point of the bicrystal on them. The values in HSE06 and PBEsol are single points on r²SCAN's structures, scaled evenly to each method's own bulk volume. The bicrystal's mesh has 16 k-points (9 in HSE06), a Gaussian smearing of 0.01 eV is extrapolated to none, and the smooth cutoff's middle is 450 eV in r²SCAN, 390 eV in HSE06 and 450 eV in PBEsol. The search for lower electronic states was on for these energies.", "search": "Potentials only proposed the structures. 6,687 trials, many with annealing, varied the grains' slide and the boundary's number of atoms, in one coincidence cell alone. Most ran on Tersoff's and Kumagai's potentials for silicon, scaled to this lattice, and the learned potential PET-MAD ranked the best. The first two searches, which were independent, did not end on the same energy. r²SCAN relaxed 2 candidates, and this is the lowest that ended soundly, or the simplest within 0.003 J/m² plus 0.7% of it. The cut is the weakest that the potential found in 1,974 trials, in the boundary's own repeat and a larger one. It tried flat and wavy cuts, and others from annealing which side each atom goes to, on a fitted count of broken bonds.", "lab_check": "Our energies of semiconductors' boundaries have no lab check, as we found no usable measurement in Si or Ge.", "our_tests": "These are of samples from all our crystals. Of 62 boundaries searched again, about three times as long and from other seeds, 4 fell by 3 to 5% in energy and no other by over 1%. In 30, grains 1.7 times as thick changed the energy by 1.3% on average (at most 6.5%), and the excess volume by 0.03 Å (10% of its mean). Relaxing 13 again, with no symmetry and the program's own tolerances and test for saddles, left 12 within 0.5%, while one grain of the other transformed. On six, VASP's r²SCAN was within 3% of our DFT code's in the work of separation, and in the energy within 4%, or 0.003 J/m² for a twin of 0.02.", "doubts": ["Its work of separation is an upper bound, as a larger repeat or a further search may find a weaker cut."], "geometry": {"disorientation_deg": 36.9, "lower_grain's_directions": {"x": "[310]", "y": "[-130]"}, "r²SCAN_lattice_constants_A": [3.56, 3.56, 3.56], "in_series": ["twist on (001), at 36.9° (the twist angle)"]}, "boundary_energy_J_m2": {"r²SCAN": 4.887, "HSE06": 4.996, "PBEsol": 4.667}, "work_of_separation_J_m2": {"r²SCAN": 6.66, "HSE06": 7.07, "PBEsol": 6.83}, "agreement": "The methods agree on the sign of the boundary's energy, and span 7% of r²SCAN's value. The methods agree on the sign of the work of separation, and span 6% of r²SCAN's value.", "r²SCAN_plain_faces": {"about": "r²SCAN relaxed the perfect crystal's slab, 14 Å thick or more and in its smallest repeat, at the flat cut on this plane that the potential found weakest. Where the grains' planes differ, it's the mean of their two slabs. They weren't rebuilt, and here lie well above the faces that the boundary's own cut leaves. The work to those faces is the work of that cleaving less the boundary's energy.", "work_of_cleaving_the_perfect_crystal_J_m2": 17.8, "work_of_separation_to_those_faces_J_m2": 12.91}, "r²SCAN_form": {"about": "A bond joins atoms within 1.93 Å. An atom is disturbed if its nearest shells, of twelve or more atoms, lie, as a root mean square, over a tenth of the shortest bond from their places in either grain. A hole's radius is the distance from its middle to the nearest nucleus. Counts are for one boundary.", "excess_volume_A3_per_A2": 0.33, "repeat_in_coincidence_cells": 1, "repeat's_area_A2": 31.7, "the_boundary's_plane_is": "no mirror or glide plane", "disturbed_atoms_per_nm2": 107.3, "net_bonds_missing_per_nm2": 0.0, "bonds_cut_in_separation_per_nm2": 34.7, "shortest_distances_A": {"bicrystal": {"C–C": 1.48}, "bulk": {"C–C": 1.54}}, "roomiest_hole's_radius_A": {"bicrystal": 2.03, "bulk": 1.54}}, "r²SCAN_sites": {"about": "The 11 most disturbed of the boundary's unlike sites, and then the bulk's.", "columns": ["element", "height_over_the_boundary_A", "in_each_repeat", "bonds", "shortest_bond_A", "mean_bond_A", "voronoi_volume_A3", "bader_charge_e"], "rows": [["C", 0.04, 4, 4, 1.48, 1.61, 6.5, -0.01], ["C", 1.38, 4, 4, 1.51, 1.56, 5.9, 0.01], ["C", 0.54, 4, 4, 1.49, 1.56, 5.7, -0.01], ["C", 1.25, 4, 4, 1.49, 1.59, 6.7, -0.03], ["C", 2.14, 4, 4, 1.54, 1.57, 6.2, 0.0], ["C", 2.26, 4, 4, 1.5, 1.54, 5.6, 0.0], ["C", 1.42, 2, 4, 1.51, 1.52, 5.3, 0.01], ["C", 2.21, 2, 4, 1.53, 1.54, 5.6, 0.02], ["C", 3.03, 2, 4, 1.54, 1.55, 5.8, 0.02], ["C", 3.14, 4, 4, 1.5, 1.54, 5.5, 0.0], ["C", 3.1, 4, 4, 1.53, 1.55, 5.7, 0.0], ["C", "bulk", null, 4, 1.54, 1.54, 5.6, 0.0]]}, "band_edges_eV": {"about": "The bicrystal's levels are of its sampled k-points alone, which can miss their extremes by tenths of an eV, and a level within about 0.05 eV of an edge can't be told from it. The grains' edges are the perfect crystal's, aligned by the potentials at the atoms in their middles, and where the grains differ, the edge nearer to midgap is taken, and their offset alone narrows the cell's gap. A level beyond its edge, or a gap wider than the crystal's, comes from that sampling or the thin grains, and means only that no level was found in the gap there.", "r²SCAN": {"gap": 4.18, "the_perfect_crystal's_gap": 4.36, "highest_filled_level_over_the_valence_edge": -0.4, "lowest_empty_level_over_the_conduction_edge": -0.58}, "HSE06": {"gap": 5.19, "the_perfect_crystal's_gap": 5.36, "highest_filled_level_over_the_valence_edge": -0.39, "lowest_empty_level_over_the_conduction_edge": -0.57}, "PBEsol": {"gap": 3.88, "the_perfect_crystal's_gap": 4.04, "highest_filled_level_over_the_valence_edge": -0.38, "lowest_empty_level_over_the_conduction_edge": -0.54}}, "r²SCAN_other_forms": [{"repeat_in_coincidence_cells": 1, "boundary_energy_J_m2": 5.46, "excess_volume_A3_per_A2": -0.13}], "r²SCAN_structure": {"about": "The relaxed bicrystal, in Cartesian Å. One boundary lies at z = 10.65, and the other at about 0.", "cell": [[5.629, 0.0, 0.0], [0.0, 5.629, 0.0], [-2.814, 2.814, 21.306]], "atoms": ["C 3.43 4.65 0.04", "C 5.02 0.97 0.04", "C 2.60 0.40 0.54", "C 0.22 5.23 0.54", "C 4.73 4.56 1.25", "C 3.72 1.07 1.25", "C 0.70 2.45 1.38", "C 2.11 3.18 1.38", "C 1.41 5.63 1.42", "C 3.10 2.23 2.14", "C 5.34 3.40 2.14", "C 4.22 5.63 2.21", "C 1.90 4.47 2.26", "C 0.91 1.16 2.26", "C 4.22 2.81 3.03", "C 3.09 5.04 3.10", "C -0.28 0.59 3.10", "C 0.80 3.97 3.14", "C 2.02 1.66 3.14", "C 4.78 1.70 3.97", "C 3.67 3.93 3.97", "C 1.41 2.81 4.00", "C 0.27 5.08 4.01", "C 2.54 0.54 4.01", "C 0.28 2.25 4.88", "C 2.53 3.38 4.88", "C 3.66 1.12 4.88", "C 4.78 4.51 4.88", "C 1.41 5.63 4.89", "C 4.22 5.63 5.76", "C -0.28 3.38 5.77", "C 3.09 2.25 5.77", "C 1.97 4.51 5.77", "C 0.85 1.12 5.77", "C -0.27 6.17 6.65", "C 3.08 5.08 6.65", "C 4.22 2.81 6.65", "C 0.85 3.93 6.68", "C 1.96 1.70 6.68", "C -0.80 1.66 7.51", "C 3.61 3.97 7.51", "C 2.54 6.21 7.56", "C 0.28 5.04 7.56", "C 1.41 2.81 7.62", "C 3.73 1.16 8.40", "C -0.91 4.47 8.40", "C 1.41 5.63 8.44", "C 2.52 3.40 8.51", "C 0.29 2.23 8.51", "C 4.22 5.63 9.23", "C -0.70 3.18 9.27", "C 3.52 2.45 9.27", "C 0.90 6.70 9.40", "C 1.91 4.56 9.40", "C 3.03 5.23 10.12", "C -0.22 6.03 10.12", "C 2.20 6.60 10.61", "C 0.61 4.65 10.61", "C 3.25 2.02 10.69", "C -0.43 3.61 10.69", "C 3.83 4.44 11.19", "C -1.01 6.82 11.19", "C 3.15 3.32 11.90", "C -0.34 2.31 11.90", "C 1.04 4.92 12.03", "C 1.78 6.33 12.03", "C -1.41 5.63 12.08", "C 1.99 3.93 12.79", "C 0.82 1.70 12.79", "C -1.41 2.81 12.87", "C 3.07 6.12 12.91", "C -0.25 5.13 12.91", "C 1.41 2.81 13.69", "C -0.82 3.94 13.75", "C 3.64 7.31 13.75", "C 2.56 5.02 13.79", "C 0.25 6.24 13.79", "C 0.29 3.37 14.62", "C 2.52 2.26 14.62", "C 1.41 5.63 14.65", "C 3.68 4.49 14.66", "C -0.86 6.77 14.66", "C 3.10 3.37 15.53", "C -0.28 2.26 15.53", "C 0.84 4.50 15.53", "C 1.97 6.76 15.53", "C -1.41 5.63 15.54", "C -1.41 2.81 16.42", "C 1.97 3.94 16.43", "C 0.84 7.32 16.43", "C -0.28 5.07 16.43", "C 3.10 6.19 16.43", "C -0.86 3.95 17.30", "C -1.95 7.31 17.30", "C 1.41 2.81 17.31", "C 2.52 5.07 17.34", "C 0.29 6.19 17.34", "C 0.25 3.42 18.17", "C 2.56 7.84 18.17", "C -1.99 4.50 18.21", "C -0.82 6.76 18.21", "C 1.41 5.63 18.27", "C -0.25 7.95 19.05", "C 3.07 3.31 19.05", "C -1.41 5.63 19.09", "C 0.82 4.51 19.17", "C 1.99 6.75 19.17", "C -1.41 2.81 19.88", "C 1.78 3.52 19.93", "C 1.04 7.74 19.93", "C -0.34 5.12 20.06", "C -2.48 6.13 20.06", "C -1.01 4.00 20.77", "C -1.80 7.25 20.77", "C -0.43 6.43 21.27", "C -2.38 4.83 21.27"]}, "notes_on_the_results": {"doubts": ["In r²SCAN, HSE06 and PBEsol the cleaved cell is spin-polarised."]}, "run_times": ["search for the boundary's low forms, on Tersoff's potential for silicon (in LAMMPS) and the learned potential PET-MAD, 2 runs: 1,357 to 1,670 s each on 16 vCPUs (AMD EPYC, Intel Xeon).", "search for the boundary's low forms, on Kumagai's potential for silicon (in LAMMPS) and the learned potential PET-MAD, 2 runs: 1,383 to 1,758 s each on 16 vCPUs (AMD EPYC, Intel Xeon).", "r²SCAN relaxation of the bulk, in our DFT code (2 atoms): 4 s on 16 vCPUs (AMD EPYC).", "r²SCAN relaxation of one form of the boundary, with single points of it and of the perfect crystal, in our DFT code, 2 runs (116 to 126 atoms): 87 to 88 s each on 16 vCPUs (Intel Xeon).", "r²SCAN single points of the bicrystal and the perfect crystal, in our DFT code, 2 runs (116 to 126 atoms): 41 to 127 s each on 16 vCPUs (AMD EPYC, Intel Xeon).", "search for the weakest cut, on the learned potential PET-MAD, 2 runs (116 to 232 atoms): 150 to 289 s each on 16 vCPUs (AMD EPYC).", "r²SCAN relaxation and single point of the cleaved cell, in our DFT code, 2 runs (116 atoms): 1,216 to 1,819 s each on 16 vCPUs (Intel Xeon).", "search for the weakest cut, by annealing on broken bonds and then on the learned potential PET-MAD, 6 runs (116 to 232 atoms): 272 to 868 s each on 16 vCPUs (AMD EPYC, Intel Xeon).", "r²SCAN relaxation and single point of the cleaved cell, in our DFT code (232 atoms): 105 s on one H100.", "r²SCAN single point of the bicrystal, on the k-points of its wider cleaved cell, in our DFT code (116 atoms): 9 s on one H100.", "HSE06 relaxation of the bulk, in our DFT code (2 atoms): 16 s on 16 vCPUs (AMD EPYC).", "HSE06 single points of the bicrystal and the perfect crystal, in our DFT code (116 atoms): 25 s on one H100.", "HSE06 single point of the cleaved cell, in our DFT code (232 atoms): 145 s on one H100.", "HSE06 single point of the bicrystal, on the k-points of its wider cleaved cell, in our DFT code (116 atoms): 22 s on one H100.", "PBEsol relaxation of the bulk, in our DFT code (2 atoms): 5 s on 16 vCPUs (AMD EPYC).", "PBEsol single points of the bicrystal and the perfect crystal, in our DFT code (116 atoms): 14 s on one H100.", "PBEsol single point of the cleaved cell, in our DFT code (232 atoms): 27 s on one H100.", "PBEsol single point of the bicrystal, on the k-points of its wider cleaved cell, in our DFT code (116 atoms): 7 s on one H100.", "search for the perfect crystal's weakest flat cut, on the learned potential PET-MAD (16 atoms): 16 s on 8 vCPUs (Intel Xeon).", "r²SCAN relaxation and single point of the cleaved cell, in our DFT code (16 atoms): 99 s on 8 vCPUs (AMD EPYC)."]}